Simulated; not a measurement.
{"formula": "Ca7Ge2NbN9", "space_group": "P2_1/m", "property": "orbital make-up of the electronic states", "method": {"name": "r²SCAN, with Löwdin's projections of the states", "program": "our DFT code", "known_error": "In our tests on 61 crystals, our DFT code and VASP agreed within 0.05 eV on a centre and 1 point on a share nine times in ten, but another choice of orbitals often changes a share by 10 to 60% of itself, and typically moves a centre by 0.1 eV, or by 0.3 for an early metal's d and 0.7 for a metal's p."}, "notes": ["Our DFT code projects the states on free atoms' orbitals, made orthogonal by Löwdin's method, and our own script averages over energy, so counts and shares are approximate.", "A shell's centre is the mean energy of the middle 80% of its filled states, over all its element's atoms, and its marks are the means around their 10% and 90% points. Its count includes its share of the bonds, so a formally empty shell has one too.", "What a shell has below the lowest energy that is counted, as in the 2s bands of N, O and F, is left out, so its count can be short.", "Energies are from the valence-band top, and states are counted down to −12 eV, or −17 for Ge 4s. A shell may have gaps between its marks, so its centre is a mean and needn't be a level. Weight in a distant band can pull a mark far out, and the centre too.", "The shares of the highest filled and the lowest empty state are means over any states that are degenerate with them. Those within 0.3 eV can differ, since a flatter band nearby can outweigh that state.", "The rest of the states lies in shells that aren't named, such as most elements' outer s, or in no orbital, as between the atoms. Most metals' empty p shells aren't projected on, so their neighbours' counts and shares take in part of that weight.", "The empty d shell of Ca is projected on for the shares, and not for the counts.", "The d shell of Ca is wide enough to take in part of the neighbours' states, so its weight in the filled states can be too high.", "The remaining notes are on the crystal's structure and ground state.", "The gap in r²SCAN is typically 20 to 30% too narrow, by our tests."], "values": {"filled_shells": {"Ge 4s": {"electrons_per_atom": 1.0, "centre_eV": -10.33, "lower_mark_eV": -16.1, "upper_mark_eV": -5.6}, "Ge 4p": {"electrons_per_atom": 1.2, "centre_eV": -3.6, "lower_mark_eV": -4.4, "upper_mark_eV": -2.1}, "Nb 4d": {"electrons_per_atom": 3.1, "centre_eV": -2.57, "lower_mark_eV": -3.5, "upper_mark_eV": -1.5}, "N 2p": {"electrons_per_atom": 4.5, "centre_eV": -1.68, "lower_mark_eV": -4.0, "upper_mark_eV": -0.4}}, "shares_within_0.3_eV_of_the_valence_band_top_percent": {"N 2p": 88, "Ca 3d": 8, "the rest": 3}, "shares_within_0.3_eV_of_the_conduction_band_bottom_percent": {"Ca 3d": 51, "Nb 4d": 25, "N 2p": 14, "Ge 4p": 2, "Ge 4s": 1, "the rest": 8}, "shares_of_the_highest_filled_state_percent": {"N 2p": 92, "Ca 3d": 5, "the rest": 3}, "shares_of_the_lowest_empty_state_percent": {"Ca 3d": 53, "Nb 4d": 23, "N 2p": 11, "Ge 4p": 2, "the rest": 10}}, "structure": {"cell": {"a": 6.064, "b": 10.076, "c": 9.06, "beta": 92.86}, "sites": [["Ca", "2e", 0.0869, 0.25, 0.2006], ["Ca", "4f", 0.0687, 0.5767, 0.1701], ["Ca", "4f", 0.2482, 0.0769, 0.5063], ["Ca", "4f", 0.4288, 0.5602, 0.835], ["Ge", "2e", 0.3202, 0.25, 0.945], ["Ge", "2e", 0.5445, 0.25, 0.7211], ["Nb", "2e", 0.7219, 0.25, 0.4355], ["N", "2e", 0.2301, 0.25, 0.7361], ["N", "2e", 0.4444, 0.25, 0.3316], ["N", "2e", 0.6371, 0.25, 0.9274], ["N", "4f", 0.117, 0.6011, 0.6575], ["N", "4f", 0.2275, 0.0926, 0.0246], ["N", "4f", 0.36, 0.6042, 0.3747]], "relaxed_in": "r²SCAN", "starting_structure": "a guess, made by putting other elements into another crystal's structure, and relaxing or resizing it with learned potentials"}, "ground_state": {"method": "r²SCAN", "program": "our DFT code", "energy_above_hull_meV_per_atom": 0, "magnetic_order": "none"}, "run_times": {"this_property": ["Our DFT code, r²SCAN single point with density of states, 2 runs (38 atoms, 36 k-points, 324-point k-mesh for the density of states): 1.7 to 2.0 min each on 16 vCPUs (AMD EPYC).", "Of these, the runs added for the analysis of the shells (methods run: r²SCAN) used 27 vCPU-minutes.", "Of these, the runs added for the analysis of the band edges (methods run: r²SCAN) used 33 vCPU-minutes.", "A calculation may also rest on runs that weren't added for it."]}}